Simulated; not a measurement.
{"series": "Adsorption of trimethylsilyl compounds, Me3SiX, on Mo(110), with half a layer of O in threefold hollows (2×1), beyond DFT", "what_changes": "the group X", "about": "These values are gathered from the members' own records, and the series may have further members that aren't given here. A pair of members is compared in the methods that have both. The methods disagree on it if two put it in opposite orders, each by more than any stated margin, and it's otherwise too close to tell if one is within that margin. Signs are counted likewise. A percentage is null where the mean size is within the margin. Agreement between methods doesn't show that they're right.", "quantities": [{"quantity": "adsorption energy, in eV", "methods_and_checks": ["Plane-wave PAW DFT, with one adsorbate in a periodic slab's cell. A learned potential proposed the poses, r²SCAN+rVV10 relaxed the best, and the other functionals took its lowest structure, which they relaxed again on metals and left as it was elsewhere, so another form may be lower in them. Each value is for the lowest structure found in which the adsorbate stays whole, counted from the clean slab and the free adsorbate, and is negative for binding. A member that reacted in every start, or in effect in its lowest structure, is missing. Reactions weren't searched for and no barrier was calculated, so a member with no remark on a lower product may be only metastable too. Members can also differ in their cell, as each one's coverage shows, and unlike surfaces in their slab's thickness and in how fully they're ended. The methods beyond DFT are single points on r²SCAN+rVV10's structures. The RPA takes the whole slab and PBEsol's orbitals, and rSE adds renormalised single excitations. A CCSD(T)-corrected value is RPA+rSE's on the slab, or failing that r²SCAN+rVV10's, plus CCSD(T)'s difference from it on a capped cluster."], "members": [{"member": "SiMe3Cl", "note": "0.9 per nm²; Cl bonded to the surface's Mo at 2.81 Å; the search also met a lower product of a reaction, at -2.05 eV in r²SCAN+rVV10; in r²SCAN+rVV10 its class is unchecked against measurements; in RPA its class is unchecked against measurements", "RPA": -0.53, "r²SCAN+rVV10": -0.73, "rev-vdW-DF2": -0.62, "vdW-DF2": -0.53}, {"member": "SiMe3(OMe)", "note": "0.9 per nm²; O bonded to the surface's Mo at 2.47 Å; the search also met a lower product of a reaction, at -2.00 eV in r²SCAN+rVV10; in r²SCAN+rVV10 its class is unchecked against measurements; in RPA its class is unchecked against measurements", "RPA": -0.67, "r²SCAN+rVV10": -0.95, "rev-vdW-DF2": -0.77, "vdW-DF2": -0.62}, {"member": "SiMe3(NMe2)", "note": "0.9 per nm²; N partly bonded to the surface's Mo at 2.72 Å; in r²SCAN+rVV10 its class is unchecked against measurements; in RPA its class is unchecked against measurements", "RPA": -0.66, "r²SCAN+rVV10": -0.92, "rev-vdW-DF2": -0.73, "vdW-DF2": -0.72}], "agreement": {"margin": 0.05, "all methods": {"on_each_member's_sign": {"agree": 3, "disagree": 0}, "on_each_pair's_order": {"agree": 2, "disagree": 0, "too_close_to_tell": 1}}, "r²SCAN+rVV10 against RPA": {"on_each_member's_sign": {"agree": 3, "disagree": 0}, "on_each_pair's_order": {"agree": 2, "disagree": 0, "too_close_to_tell": 1}, "mean_difference": -0.247, "mean_absolute_difference_as_percent_of_the_mean_size": 39.8, "mean_absolute_difference_in_changes_between_members_as_percent_of_their_mean_size": 57.1}, "rev-vdW-DF2 against RPA": {"on_each_member's_sign": {"agree": 3, "disagree": 0}, "on_each_pair's_order": {"agree": 2, "disagree": 0, "too_close_to_tell": 1}, "mean_difference": -0.0867, "mean_absolute_difference_as_percent_of_the_mean_size": 14.0, "mean_absolute_difference_in_changes_between_members_as_percent_of_their_mean_size": 21.4}, "vdW-DF2 against RPA": {"on_each_member's_sign": {"agree": 3, "disagree": 0}, "on_each_pair's_order": {"agree": 2, "disagree": 0, "too_close_to_tell": 1}, "mean_difference": -0.00333, "mean_absolute_difference_as_percent_of_the_mean_size": 5.9, "mean_absolute_difference_in_changes_between_members_as_percent_of_their_mean_size": 78.6}}}]}